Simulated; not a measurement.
{"property": "nucleation of a metal on a surface: a small cluster, flat against heaped", "metal": "W", "atoms": 5, "substrate": "β-Si₃N₄(10-10) with 4.5 NH₂ and 4.5 NH per nm²", "series": ["W clusters on β-Si₃N₄(10-10) with 4.5 NH₂ and 4.5 NH per nm², by the number of atoms", "Clusters of 5 atoms on β-Si₃N₄(10-10) with 4.5 NH₂ and 4.5 NH per nm², by the metal", "Clusters of 5 W atoms, by the substrate"], "slab": "The slab was cut from the bulk crystal, with six planes of Si. Its lowest layers are held at the bulk's places, and their cut bonds are capped with H. Its top was annealed with the learned potential PET-MAD-S 1.6, and r²SCAN+rVV10 then chose among several forms. Its cell has 120 atoms.", "method": "Plane-wave PAW DFT, with a dipole correction, a 2×2 k-mesh and 0.03 eV of Gaussian smearing, from which the energies are extrapolated to none. r²SCAN+rVV10 (cutoff 510 eV) chose the structures. PBEsol (510 eV) and rev-vdW-DF2 (510 eV) relaxed those again wherever they give a value, with no wider search. All are on r²SCAN+rVV10's lattice. In the DFT code each final energy had a search for lower electronic states with collinear spins, which doesn't try every magnetic order. There is no spin–orbit, zero-point or thermal term, and no vibrations were calculated. The free atom is in each method's lowest state, which needn't be the real atom's.", "search": "The learned potentials PET-MAD-S v1.6.0 and PET-OMat-S v1.0.0 (with D3) and a third one relaxed 502 random, grown and altered starts, and any that split or came within 4.3 Å of its periodic image was dropped. r²SCAN+rVV10 at 450 eV on a 1×1 k-mesh shifted off Γ began to relax 14 of their low structures, and went on with 5, of which 2 had the full settings. A potential also chose some of the relaxations' steps, but every structure here ends on DFT's own forces (at most 0.06 eV/Å, or 0.08 in the other relaxed methods).", "definitions": "A cluster is heaped if an atom sits on top of others, or stands over 1.2 Å above one and clearly further from the slab, so an upright one counts. Any other is called flat, and can be tilted, puckered or even three-dimensional. Either may be a saddle. One under which a bond of the slab has parted counts apart, as reacted. Reactions, alloying and defects weren't searched for. But for their difference, the energies are of the lower of flat and heaped, and a positive binding is a gain.", "known_errors": "This method missed our own marks against measurements. In r²SCAN+rVV10, dimers' binding on metals had a median error of 47% (0.09 eV; always guessing the measured median gives 34%), too strong in 6 of 14, with the right sign in 10 of 11 changes over 0.1 eV. Lone atoms' binding, nearly all on metals, had a median error of 26% (0.53 eV; always guessing the measured median gives 15%), too strong in 21 of 26, with the right sign in 48 of 62 changes over 0.1 eV. Whether the flat cluster of six is the lower gave the observed wetting in 50 of 59 pairs, and wrongly said 'wets' in 9 and 'does not wet' in 0, while guessing that metals alone are wetted gets 50. No nitride, silica or passivated face was among these. A search of twice the effort from another seed, on 25 random pairs of this sort, ended over 0.1 eV lower for 8 of 129 structures and as much higher for 1 (by at most 1.2 eV, or 11% of that one's binding against free atoms). It found 6 forms that the first hadn't, and missed 3. With a denser mesh (and a metal one layer thicker) or a wider sheet, the binding per atom of 12 clusters of four against free atoms moved by at most 0.09 eV (2%). Heaped less flat moved by at most 0.11 eV (10% of its mean size), but for one case whose new search missed the lowest heap, by 2.0 eV.", "doubts": ["Some of these results are doubtful; see the notes after them."], "energies_eV": {"binding per atom, against lone adatoms": {"r²SCAN+rVV10": 3.8, "PBEsol": 4.67, "rev-vdW-DF2": 4.29}, "binding of the last atom, against a lone adatom": {"r²SCAN+rVV10": 5.74, "PBEsol": 6.54, "rev-vdW-DF2": 6.1}, "energy per atom over the bulk metal": {"r²SCAN+rVV10": 3.5, "PBEsol": 3.4, "rev-vdW-DF2": 3.23}, "binding per atom, against free atoms": {"r²SCAN+rVV10": 4.85, "PBEsol": 5.75, "rev-vdW-DF2": 5.51}, "binding against two clusters, of 3 and 2 atoms": {"r²SCAN+rVV10": 6.67, "PBEsol": 6.73, "rev-vdW-DF2": 6.31}}, "agreement_on_the_sign": {"binding per atom, against lone adatoms": "all 3 methods agree"}, "forms_not_found": {"flat": "Of the flat structures that r²SCAN+rVV10 followed, 1 became heaped."}, "reacted_over_the_lowest_intact_in_r²SCAN+rVV10_eV": -1.6, "structures_in_r²SCAN+rVV10": {"surface_cell_ang": [[11.56, 0.0], [-1.57, 11.45]], "heaped": {"shape": "three-dimensional", "raised_atoms": 2, "distances_between_neighbours_ang": [2.32, 2.32, 2.36, 2.45, 2.45, 2.45, 2.45, 2.89, 2.89], "each_atom's_nearest_in_the_slab_ang": ["H 3.59", "N 2.28", "N 2.31, N 2.31, H 2.47, H 2.48", "N 2.31", "H 3.59"], "heights_over_the_clean_slab's_highest_atom_but_H_ang": [2.23, 1.11, -0.4, 1.01, 2.23], "largest_move_of_a_slab_atom_but_H_ang": 0.31, "bader_charge_e": 0.14, "atoms'_Hirshfeld_moments_muB": [0.0, -0.2, 0.1, 0.2, 0.0], "moment_of_the_cell_muB": 0.0, "highest_filled_and_lowest_empty_level_on_the_mesh_from_the_vacuum_eV": [-3.21, -2.68], "binding_within_the_cluster_lifted_off_and_frozen_eV": 19.17, "binding_of_that_frozen_cluster_to_the_slab_eV": 5.1, "distance_to_its_periodic_image_ang": 9.5, "atoms_from_its_middle_ang": ["W -0.87 0.80 0.99", "W -1.19 -1.36 -0.13", "W -0.03 -0.04 -1.64", "W 1.18 1.35 -0.23", "W 0.91 -0.75 0.99"], "nearest_slab_atoms_ang": ["N -2.51 -2.88 -1.18", "N 1.03 -0.97 -3.46", "N -1.11 0.88 -3.46", "N 2.56 2.93 -1.19", "H -1.74 1.34 -2.79", "H 1.57 -1.53 -2.80", "H 3.49 2.72 -0.83", "H 2.23 3.82 -0.82", "H -2.18 -3.81 -0.90", "H -3.48 -2.70 -0.90", "H -0.15 3.80 -0.84", "H 3.79 0.36 -0.84", "H -3.98 -0.57 -0.69", "H -0.01 -4.02 -0.69", "N 1.57 1.82 -3.71", "Si 2.12 0.23 -4.15", "Si -0.08 2.14 -4.15", "Si -2.40 -2.75 -2.93"]}, "reacted": {"shape": "three-dimensional", "distances_between_neighbours_ang": [2.3, 2.36, 2.41, 2.42, 2.45, 2.54, 2.56, 2.88, 2.95], "each_atom's_nearest_in_the_slab_ang": ["H 2.90, H 3.21, H 3.30", "N 2.26", "H 1.75, N 2.17, N 2.36", "N 2.25, N 2.55", "H 2.90"], "heights_over_the_clean_slab's_highest_atom_but_H_ang": [1.31, 0.97, -0.43, 0.69, 2.41], "slab_bonds_parted": {"H–N": 1}, "largest_move_of_a_slab_atom_but_H_ang": 0.37, "bader_charge_e": 1.09, "atoms'_Hirshfeld_moments_muB": [0.5, 0.4, 0.0, 0.4, 0.4], "moment_of_the_cell_muB": 2.0, "highest_filled_and_lowest_empty_level_on_the_mesh_from_the_vacuum_eV": [-3.12, -2.44], "distance_to_its_periodic_image_ang": 9.1, "atoms_from_its_middle_ang": ["W 0.99 -1.15 0.32", "W -1.43 -1.20 -0.02", "W -0.68 0.54 -1.42", "W 1.31 1.32 -0.30", "W -0.19 0.49 1.42"], "nearest_slab_atoms_ang": ["H -1.77 1.71 -0.69", "N -1.66 1.25 -3.23", "N 1.94 3.37 -0.98", "N -3.08 -2.44 -0.93", "N 0.39 -0.59 -3.19", "N 3.76 1.26 -1.00", "H 0.96 -1.17 -2.58", "H 3.78 0.29 -0.69", "H -2.87 -3.40 -0.64", "H 1.23 4.04 -0.67", "H -4.01 -2.14 -0.62", "H -0.57 -3.85 -0.42", "H 2.84 3.66 -0.61", "H 4.35 1.78 -0.36", "N 0.94 2.22 -3.46", "Si -0.75 2.49 -3.89", "Si 1.47 0.62 -3.89", "Si 1.99 3.40 -2.76", "Si -3.02 -2.34 -2.70"]}}, "lone_adatom": {"binding_against_the_free_atom_eV": {"r²SCAN+rVV10": 1.06, "PBEsol": 1.08, "rev-vdW-DF2": 1.22}, "in_r²SCAN+rVV10": {"each_atom's_nearest_in_the_slab_ang": ["N 2.36, N 2.37, H 2.66, H 2.67"], "heights_over_the_clean_slab's_highest_atom_but_H_ang": [-0.38], "largest_move_of_a_slab_atom_but_H_ang": 0.37, "bader_charge_e": 0.02, "atoms'_Hirshfeld_moments_muB": [5.1], "moment_of_the_cell_muB": 6.0, "highest_filled_and_lowest_empty_level_on_the_mesh_from_the_vacuum_eV": [-2.84, -1.8]}}, "free_atom's_unpaired_electrons": {"r²SCAN+rVV10": 6.0, "PBEsol": 6.0, "rev-vdW-DF2": 6.0, "HSE06+D3(BJ)": 6.0}, "bulk_metal_cohesive_energy_eV": {"r²SCAN+rVV10": 8.35, "PBEsol": 9.14, "rev-vdW-DF2": 8.73}, "clean_slab_in_r²SCAN+rVV10": {"band_edges_from_the_vacuum_on_a_2x2_mesh_through_Gamma_eV": [-4.8, -0.71]}, "other_runs": "Those of the lone adatom, the clean slab and the other references are in this pair's record of two atoms, and each smaller cluster's in its own.", "notes_on_the_results": {"doubts": ["Under the lone adatom, a slab atom over 4.5 Å away moved by 1.4 Å, so its energy may include a change of the surface itself.", "With 1, 3, 4 and 5 W a reacted structure lies lower in r²SCAN+rVV10, so the intact ones that the energies use are only metastable."]}, "run_times": ["relaxations with a learned potential, and not DFT, 4 runs (125 atoms): 2 to 34 s each on one shared H100.", "search for a cluster's structures on the learned potential PET-MAD-S v1.6.0 (125 atoms): 1,209 s on 8 vCPUs (Intel Xeon).", "search for a cluster's structures on the learned potential PET-OMat-S v1.0.0 (125 atoms): 1,664 s on 8 vCPUs (AMD EPYC).", "r²SCAN+rVV10 points of a first look at a cluster (first steps chosen on PET-OMat-S v1.0.0, corrected to them), in the DFT code, 5 runs (125 atoms): 316 to 988 s each on 8 vCPUs (AMD EPYC, AMD EPYC 9755, Intel Xeon).", "r²SCAN+rVV10 points of a first look at a cluster, in the DFT code, 5 runs (125 atoms): 299 to 788 s each on 8 vCPUs (AMD EPYC, AMD EPYC 9755, Intel Xeon).", "r²SCAN+rVV10 points of a first look at a cluster (first steps chosen on PET-MAD-S v1.6.0, corrected to them), in the DFT code, 4 runs (125 atoms): 361 to 1,060 s each on 8 vCPUs (AMD EPYC, Intel Xeon).", "r²SCAN+rVV10 points that relax a cluster (first steps chosen on PET-OMat-S v1.0.0, corrected to them), in the DFT code, 2 runs (125 atoms): 1,509 to 1,977 s each on 8 vCPUs (AMD EPYC 9755, Intel Xeon).", "r²SCAN+rVV10 points that relax a cluster, in the DFT code, 2 runs (125 atoms): 377 to 557 s each on 8 vCPUs (AMD EPYC, AMD EPYC 9755).", "r²SCAN+rVV10 points that relax a cluster (first steps chosen on PET-MAD-S v1.6.0, corrected to them), in the DFT code (125 atoms): 1,806 s on 8 vCPUs (AMD EPYC 9755).", "r²SCAN+rVV10 points that relax a cluster, with the search for lower states, in the DFT code, 2 runs (125 atoms): 877 to 3,151 s each on 16 vCPUs (Intel Xeon).", "PBEsol points that relax a cluster, with the search for lower states, in the DFT code (125 atoms): 1,274 s on 16 vCPUs (Intel Xeon).", "rev-vdW-DF2 points that relax a cluster, with the search for lower states, in the DFT code (125 atoms): 1,046 s on 16 vCPUs (Intel Xeon).", "r²SCAN+rVV10 single points of a cluster lifted off its slab, with the search for lower states, in the DFT code (5 atoms): 301 s on 8 vCPUs (Intel Xeon)."]}